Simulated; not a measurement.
{"formula": "Sc5Sn2As", "space_group": "I4/mcm", "property": "Bader charges", "method": {"name": "r²SCAN, with Bader's analysis of the density", "program": "our DFT code", "known_error": "In our tests on over 100 crystals, our DFT code's and VASP's mean charges of an element differed by 0.01 e in the median, and by about 0.3 e at most, in perchlorates, where our DFT code's match a calculation with all the electrons."}, "notes": ["Sites are numbered by element in the order of the structure's list, and are given only where an element's atoms differ by 0.05 e or more.", "A Bader charge is not an oxidation state: in a salt it's usually smaller, and in an alloy it also counts how the atoms share the space.", "Our own script averages the atoms' charges, and gives any maximum of the density on a bond between two like atoms of a non-metal or metalloid to those atoms.", "Electrons between the atoms, as in an electride, count as an atom's unless the density has a maximum there.", "The values leave out spin–orbit coupling.", "The remaining notes are on the crystal's structure and ground state.", "r²SCAN can give a metal moments that are too large, or that the real one lacks, and can choose the wrong order."], "caution": "The crystal's structure or ground state is in some doubt; see the notes after the results.", "structure": {"cell": {"a": 7.489, "c": 12.755}, "sites": [["Sc", "4c", 0, 0, 0], ["Sc", "16l", 0.1594, 0.6594, 0.1561], ["Sn", "8h", 0.358, 0.858, 0], ["As", "4a", 0, 0, 0.25]], "relaxed_in": "r²SCAN", "starting_structure": "a guess, made by putting other elements into a known structure and scaling its cell"}, "values": {"mean_charges_e": {"Sc": 1.24, "Sn": -1.92, "As": -2.04}, "charges_of_unlike_sites_e": {"Sc1": 1.4, "Sc2": 1.2}, "mean_basin_volumes_Å3": {"Sc": 14.5, "Sn": 34.3, "As": 35.0}, "electrons_outside_the_atoms_per_formula_unit": 0.33}, "ground_state": {"method": "r²SCAN", "program": "our DFT code", "energy_above_hull_meV_per_atom": 182, "magnetic_order": "ferromagnetic", "kind_of_order_is_decided_in_this_method": false}, "notes_on_the_results": {"notes": ["The density has maxima away from the nuclei, whose 0.33 electrons per formula unit belong to no atom.", "The remaining notes are on the crystal's structure and ground state.", "The magnetic order is undecided, since the lowest states are too close to rank with confidence."]}, "run_times": {"this_property": ["Our DFT code, r²SCAN single point with Bader charges (16 atoms, 256 k-points, spin-polarised): 37 s on 16 vCPUs (AMD EPYC)."]}}